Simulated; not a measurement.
{"property": "how strain changes a point defect's energies", "host": "polar Hf0.5Zr0.5O2 with its cations ordered", "formula": "HfZrO4", "defect": "Si on a site of Hf paired with an interstitial O", "symbol": "Si_Hf–O_i", "method": "Plane-wave PAW DFT, in a supercell of 144 sites with one k-point away from Γ, Gaussian smearing of 0.01 eV and no symmetry, at 0 K and without vibrations, dispersion or spin–orbit coupling. Each charge starts from its own lowest site, structure and spin, which a search of many sites, rebonded shapes and random moves had found in r²SCAN and HSE06, without strain and with an older build. HSE06 relaxed the atoms to 0.005 eV/Å without strain, and to 0.01 at each strain of the series. DD-r²SCAN and r²SCAN each moved the atoms again, without strain. Each method has its own lattice and elastic constants, and its cutoff's middle is 510 eV in HSE06, 570 eV in DD-r²SCAN and 570 eV in r²SCAN. DD-r²SCAN is a dielectric-dependent global hybrid on r²SCAN, whose 20.5% of exact exchange is the inverse of r²SCAN's optical permittivity. Each relaxed cell was searched for lower electronic states. A strained one starts from the unstrained structure and magnetic order, so another form may come lower under strain. Dipoles come from the stress less the perfect supercell's, averaged over the defect's own symmetry. Charged formation energies have Kumagai and Oba's correction, with r²SCAN's static permittivity and its slope in the strain. Their dipoles take the band edge's own slope, in place of the program's estimated offset.", "known_error": "Against measurements, and as a share of their mean size, HSE06 missed the volumes of 12 dopants in Si, Ge, GaAs and diamond by 20% on average, the pressure shifts of 16 levels in Si, Ge, GaAs and InP by 19%, and the traceless dipoles of 6 defects in Si and diamond by 26%, with every clear sign right. Most of those levels' shifts are largely the band's own. No other host was checked, and so no oxide or nitride.", "definitions": "Strain and stress are positive in tension. The conventional cell's a lies along x and its b in the plane of x and y, and tensors are listed as xx, yy, zz, yz, xz and xy. The elastic dipole is minus the formation energy's slope in the strain, with the atoms' chemical potentials fixed. The relaxation volume is that energy's slope in the pressure, where 1 Å³ is 6.24 meV/GPa. It's the crystal's change of volume at a fixed number of sites. An atom's listed neighbours are only its nearest, and may leave out bonds that are over about a tenth longer. A charged defect's values depend on where its electrons go, and have the Fermi level tied to the valence band's top unless they name the conduction band. Where a strain splits either edge, dipoles and slopes take its mean, while the series takes the highest valence state and the lowest conduction one. Under biaxial strain the crystal is a film on the named plane with a free face, and under uniaxial stress a bar along the named direction with free sides, both by linear elasticity. The values hold only for the printed form and its copies under the host's symmetry. Any form on an unlike site or along an unlike bond wasn't strained, though it can lie close in energy and have slopes of the other sign.", "notes": ["By the search it can also take the charge -4, at which it wasn't strained."], "host_crystal": {"space_group": "Pc", "a_b_c_Å": {"HSE06": [5.256, 5.046, 5.072], "DD-r²SCAN": [5.242, 5.034, 5.059], "r²SCAN": [5.265, 5.051, 5.078]}, "β_in_HSE06_degrees": 90.2, "volume_per_atom_Å3": {"HSE06": 11.21, "DD-r²SCAN": 11.13, "r²SCAN": 11.25}, "bulk_modulus_GPa": {"HSE06": 215, "DD-r²SCAN": 227, "r²SCAN": 214}, "elastic_constants_in_HSE06_GPa": {"C11": 370, "C12": 141, "C13": 105, "C22": 415, "C23": 132, "C25": 3, "C33": 406, "C35": 3, "C44": 95, "C46": -2, "C55": 88, "C66": 130}, "band_gap_eV": {"HSE06": 5.63, "DD-r²SCAN": 6.36, "r²SCAN": 4.47}, "gap_under_pressure_meV_per_GPa": {"HSE06": 10.9, "DD-r²SCAN": 13.5, "r²SCAN": 13.0}, "dipole_to_add_per_unit_charge_for_the_conduction_band_in_HSE06_eV": [-0.3, 3.6, 4.3, 0.0, 0.6, 0.0]}, "states": [{"charge": 2, "net_spin_μB": 0, "structure_in_HSE06": {"point_group_within_0.1_Å": "1", "in_words": "One Si has 4 O at 1.63 to 1.74 Å, and lies 0.63 Å from a site of Hf, which in the perfect crystal has 7 neighbours at a mean 2.15 Å. One O lies between the sites, with 1 O at 1.44 Å, 1 Hf at 2.06 Å and 1 Zr at 2.21 Å. One O lies between the sites, with 1 O at 1.43 Å and 1 Si at 1.74 Å. A site of O, which in the perfect crystal has 4 neighbours at a mean 2.19 Å, is empty, with 2 Zr at 2.25 to 2.38 Å, 1 Hf at 2.42 Å and 1 Si at 2.76 Å from its middle. The host's other largest moves are O by 0.31 Å.", "nearest_atoms_Å": ["O 0.23 -0.80 0.05", "Si -1.07 -1.29 1.09", "O 0.56 1.64 -0.58", "O 0.92 -2.02 -0.23", "O 0.86 2.98 -0.15", "O -1.68 -2.46 0.14", "O -0.27 -1.95 2.37", "O -1.98 -0.09 1.75", "Hf 2.00 1.36 0.86", "Zr -1.21 1.51 -1.90", "Zr 1.60 -0.94 -1.97"]}, "Bader_charges_and_volumes_in_HSE06": "Si +3.29 e and 2.9 Å³; O -0.70 e and 10.2 Å³; O -0.84 e and 10.9 Å³; the perfect host's Hf +2.78 e and 9.7 Å³; the perfect host's O -1.38 e and 11.9 Å³; the perfect host's Zr +2.74 e and 9.8 Å³", "elastic_dipole_eV": {"HSE06": [15.1, 8.6, 11.7, -6.5, 2.5, -1.6], "DD-r²SCAN": [14.7, 8.3, 11.3, -6.6, 2.7, -1.5], "r²SCAN": [15.0, 9.0, 11.4, -6.3, 2.4, -1.6]}, "relaxation_volume_Å3": {"HSE06": 9.0, "DD-r²SCAN": 8.2, "r²SCAN": 9.0}, "relaxation_volume_with_the_Fermi_level_at_the_conduction_band_Å3": {"HSE06": 12.4, "DD-r²SCAN": 12.5, "r²SCAN": 13.1}, "slopes_of_the_formation_energy": {"meV_per_%_of_biaxial_strain": {"(0 0 1)": {"HSE06": -168, "DD-r²SCAN": -163, "r²SCAN": -172}}, "meV_per_%_of_strain_under_uniaxial_stress": {"[1 0 0]": {"HSE06": -107, "DD-r²SCAN": -103, "r²SCAN": -104}}}}, {"charge": 0, "net_spin_μB": 0, "structure_in_HSE06": {"point_group_within_0.1_Å": "1", "in_words": "One Si has 6 O at 1.73 to 1.88 Å, and lies 0.49 Å from a site of Hf, which in the perfect crystal has 7 neighbours at a mean 2.15 Å. One O lies between the sites, with 1 O at 1.40 Å and 1 Si at 1.73 Å. The host's other largest moves are O by 0.58 Å, O by 0.44 Å and O by 0.35 Å.", "nearest_atoms_Å": ["Si 0.60 0.39 0.48", "O -0.60 -0.38 -0.50", "O -0.55 -1.78 -0.43", "O 1.61 1.48 1.46", "O 0.72 -0.70 1.89", "O -0.80 1.34 1.23", "O 1.12 1.52 -0.88", "O 1.93 -0.68 -0.33", "O -1.67 1.62 -1.30"]}, "Bader_charges_and_volumes_in_HSE06": "Si +3.29 e and 2.7 Å³; O -0.82 e and 10.3 Å³", "elastic_dipole_eV": {"HSE06": [8.0, 11.1, -1.3, 1.2, 1.5, 4.1], "DD-r²SCAN": [7.1, 11.5, -1.7, 1.3, 1.7, 4.0], "r²SCAN": [7.3, 11.8, -1.3, 1.3, 1.5, 3.8]}, "relaxation_volume_Å3": {"HSE06": 4.2, "DD-r²SCAN": 3.7, "r²SCAN": 4.2}, "slopes_of_the_formation_energy": {"meV_per_%_of_biaxial_strain": {"(0 0 1)": {"HSE06": -199, "DD-r²SCAN": -197, "r²SCAN": -200}}, "meV_per_%_of_strain_under_uniaxial_stress": {"[1 0 0]": {"HSE06": -50, "DD-r²SCAN": -39, "r²SCAN": -41}}}}, {"charge": -2, "net_spin_μB": 0, "structure_in_HSE06": {"point_group_within_0.1_Å": "1", "in_words": "One Si has 4 O at 1.66 to 1.69 Å, and lies on a site of Hf, which in the perfect crystal has 7 neighbours at a mean 2.15 Å. One O lies between the sites, with 2 Zr at 2.01 to 2.04 Å, 1 Hf at 2.21 Å and 2 O at 2.40 to 2.43 Å. One O lies between the sites, with 1 Si at 1.66 Å, 1 Hf at 2.18 Å and 1 Zr at 2.23 Å. A site of O, which in the perfect crystal has 3 neighbours at a mean 2.10 Å, is empty, with 2 Zr at 2.04 to 2.09 Å and 1 Si at 2.14 Å from its middle. A site of O, which in the perfect crystal has 3 neighbours at a mean 2.11 Å, is empty, with 1 Hf at 1.87 Å, 1 Si at 2.10 Å and 1 Zr at 2.20 Å from its middle. In all, the count of empty sites is 2, and that of guests and atoms off their own sites 4. The host's other largest moves are O by 0.54 Å, O by 0.48 Å, O by 0.42 Å and O by 0.39 Å.", "nearest_atoms_Å": ["Si -0.93 0.83 -0.56", "O -0.62 0.11 2.38", "O 0.35 0.05 0.15", "O 0.81 -0.79 -2.11", "O -1.75 -0.46 -1.23", "O -1.98 1.71 0.43", "O -0.17 1.81 -1.70", "Hf 1.58 -1.64 -0.45", "Zr 1.38 0.81 -3.15", "Zr -1.29 -1.78 2.18", "Zr 1.24 0.87 2.02", "Hf -0.87 0.82 4.46", "O -1.83 -0.96 4.15", "O 1.02 0.01 4.16", "O 2.44 -0.67 -4.09"]}, "Bader_charges_and_volumes_in_HSE06": "Si +3.28 e and 2.9 Å³; O -1.31 e and 11.0 Å³; O -1.54 e and 12.1 Å³", "elastic_dipole_eV": {"HSE06": [4.7, 6.1, 20.2, -10.7, 3.7, 1.6], "DD-r²SCAN": [3.7, 6.2, 20.6, -10.7, 3.9, 1.3], "r²SCAN": [4.3, 6.6, 20.2, -10.0, 3.8, 1.2]}, "relaxation_volume_Å3": {"HSE06": 7.7, "DD-r²SCAN": 7.3, "r²SCAN": 7.8}, "relaxation_volume_with_the_Fermi_level_at_the_conduction_band_Å3": {"HSE06": 4.2, "DD-r²SCAN": 3.0, "r²SCAN": 3.6}, "slopes_of_the_formation_energy": {"meV_per_%_of_biaxial_strain": {"(0 0 1)": {"HSE06": 11, "DD-r²SCAN": 25, "r²SCAN": 14}}, "meV_per_%_of_strain_under_uniaxial_stress": {"[1 0 0]": {"HSE06": 4, "DD-r²SCAN": 17, "r²SCAN": 11}}}}], "levels": [{"transition": "(+2/0)", "above_the_valence_band_eV": {"HSE06": 1.25, "DD-r²SCAN": 1.54, "r²SCAN": 0.43}, "growth_of_its_distance_from_the_valence_band_meV_per_GPa": {"HSE06": -15, "DD-r²SCAN": -14, "r²SCAN": -15}, "growth_of_its_distance_from_the_conduction_band_meV_per_GPa": {"HSE06": 26, "DD-r²SCAN": 28, "r²SCAN": 28}}, {"transition": "(0/-2)", "above_the_valence_band_eV": {"HSE06": 2.3, "DD-r²SCAN": 2.56, "r²SCAN": 1.39}, "growth_of_its_distance_from_the_valence_band_meV_per_GPa": {"HSE06": 11, "DD-r²SCAN": 11, "r²SCAN": 11}, "growth_of_its_distance_from_the_conduction_band_meV_per_GPa": {"HSE06": 0, "DD-r²SCAN": 2, "r²SCAN": 2}}], "agreement_of_the_methods": "Each of the defect's volumes and slopes has 3 methods. Of the 14 that aren't close to zero, they agree on every sign, and their range is a median 7% of the largest size. They agree on the order of the charges' volumes.", "series_in_HSE06": {"hydrostatic_pressure": {"volume_change_%": [-1.5, 0.0, 1.5], "pressure_GPa": [3.38, 0.0, -3.06], "band_gap_eV": [5.668, 5.627, 5.598], "charge_+2": {"change_in_formation_energy_meV": [179, 0, -194], "the_same_at_the_conduction_band_meV": [262, 0, -252], "mean_distance_from_Si_to_its_4_nearest_O_Å": [1.662, 1.664, 1.665], "mean_distance_from_O_to_its_1_nearest_O_Å": [1.432, 1.435, 1.438]}, "charge_0": {"change_in_formation_energy_meV": [79, 0, -93], "mean_distance_from_Si_to_its_6_nearest_O_Å": [1.809, 1.813, 1.817], "mean_distance_from_O_to_its_1_nearest_O_Å": [1.403, 1.404, 1.405]}, "charge_-2": {"change_in_formation_energy_meV": [131, 0, -154], "mean_distance_from_Si_to_its_4_nearest_O_Å": [1.678, 1.676, 1.675], "mean_distance_from_O_to_its_2_nearest_Zr_Å": [2.027, 2.029, 2.029], "mean_distance_from_O_to_its_1_nearest_Si_Å": [1.653, 1.655, 1.657]}, "(+2/0)_above_the_valence_band_eV": [1.204, 1.254, 1.305], "(0/-2)_above_the_valence_band_eV": [2.328, 2.302, 2.272]}, "biaxial_strain_on_(0 0 1)": {"strain_%": [-2.0, -1.0, 0.0, 1.0, 2.0], "stress_GPa": [-10.21, -4.89, 0.0, 4.36, 8.01], "volume_change_per_unit_strain": 1.42, "band_gap_eV": [5.648, 5.638, 5.627, 5.625, 5.643], "rise_of_the_valence_top_beyond_its_mean_slope_meV": [0, -1, 0, -4, -19], "charge_+2": {"change_in_formation_energy_meV": [293, 159, 0, -194, -430], "the_same_at_the_conduction_band_meV": [336, 181, 0, -198, -397], "mean_distance_from_Si_to_its_4_nearest_O_Å": [1.661, 1.662, 1.664, 1.665, 1.665], "mean_distance_from_O_to_its_1_nearest_O_Å": [1.428, 1.431, 1.435, 1.438, 1.44]}, "charge_0": {"change_in_formation_energy_meV": [350, 186, 0, -212, -451], "mean_distance_from_Si_to_its_6_nearest_O_Å": [1.805, 1.809, 1.813, 1.817, 1.822], "mean_distance_from_O_to_its_1_nearest_O_Å": [1.398, 1.401, 1.404, 1.407, 1.41]}, "charge_-2": {"change_in_formation_energy_meV": [-204, -59, 0, -18, -109], "mean_distance_from_Si_to_its_4_nearest_O_Å": [1.681, 1.679, 1.676, 1.674, 1.671], "mean_distance_from_O_to_its_2_nearest_Zr_Å": [2.012, 2.021, 2.029, 2.036, 2.042], "mean_distance_from_O_to_its_1_nearest_Si_Å": [1.651, 1.652, 1.655, 1.658, 1.663]}, "(+2/0)_above_the_valence_band_eV": [1.283, 1.268, 1.254, 1.246, 1.244], "(0/-2)_above_the_valence_band_eV": [2.025, 2.18, 2.302, 2.399, 2.473]}, "uniaxial_stress_along_[1 0 0]": {"strain_%": [-1.0, 0.0, 1.0], "stress_GPa": [-3.24, 0.0, 2.98], "volume_change_per_unit_strain": 0.55, "band_gap_eV": [5.607, 5.627, 5.648], "charge_+2": {"change_in_formation_energy_meV": [105, 0, -114], "the_same_at_the_conduction_band_meV": [66, 0, -72], "mean_distance_from_Si_to_its_4_nearest_O_Å": [1.664, 1.664, 1.664], "mean_distance_from_O_to_its_1_nearest_O_Å": [1.433, 1.435, 1.435]}, "charge_0": {"change_in_formation_energy_meV": [40, 0, -60], "mean_distance_from_Si_to_its_6_nearest_O_Å": [1.813, 1.813, 1.813], "mean_distance_from_O_to_its_1_nearest_O_Å": [1.404, 1.404, 1.404]}, "charge_-2": {"change_in_formation_energy_meV": [-26, 0, -9], "mean_distance_from_Si_to_its_4_nearest_O_Å": [1.679, 1.676, 1.673], "mean_distance_from_O_to_its_2_nearest_Zr_Å": [2.028, 2.029, 2.03], "mean_distance_from_O_to_its_1_nearest_Si_Å": [1.654, 1.655, 1.656]}, "(+2/0)_above_the_valence_band_eV": [1.222, 1.254, 1.281], "(0/-2)_above_the_valence_band_eV": [2.269, 2.302, 2.328]}}, "run_times": ["HSE06 relaxation and search for lower states of the perfect supercell, in the DFT code (144 atoms): 38 s on one H100.", "HSE06 relaxation and search for lower states, in the DFT code, 3 runs (145 atoms): 35 to 40 s each on one H200.", "HSE06 relaxations and searches for lower states under strain of the perfect supercell, in the DFT code, 2 runs (144 atoms): 71 to 140 s each on one H200.", "HSE06 relaxations and searches for lower states under strain of the perfect supercell, in the DFT code (144 atoms): 72 s on one H100.", "HSE06 relaxations and searches for lower states under strain, in the DFT code, 3 runs (145 atoms): 7,968 to 11,820 s each on 16 vCPUs (AMD EPYC, Intel Xeon).", "DD-r²SCAN relaxation and search for lower states of the perfect supercell, in the DFT code (144 atoms): 51 s on one H100.", "DD-r²SCAN relaxation and search for lower states, in the DFT code, 3 runs (145 atoms): 1,754 to 4,481 s each on 16 vCPUs (AMD EPYC, Intel Xeon).", "r²SCAN relaxation and search for lower states of the perfect supercell, in the DFT code (144 atoms): 185 s on 8 vCPUs (AMD EPYC).", "r²SCAN relaxation and search for lower states, in the DFT code, 3 runs (145 atoms): 905 to 948 s each on 8 vCPUs (Intel Xeon)."]}